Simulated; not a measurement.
{"formula": "As4O5Cl2", "space_group": "P2_1/c", "property": "orbital make-up of the electronic states", "method": {"name": "r²SCAN+rVV10, with Löwdin's projections of the states", "program": "our DFT code", "known_error": "In our tests on 61 crystals, our DFT code and VASP agreed within 0.05 eV on a centre and 1 point on a share nine times in ten, but another choice of orbitals often changes a share by 10 to 60% of itself, and typically moves a centre by 0.1 eV, or by 0.3 for an early metal's d and 0.7 for a metal's p."}, "notes": ["Our DFT code projects the states on free atoms' orbitals, made orthogonal by Löwdin's method, and our own script averages over energy, so counts and shares are approximate.", "A shell's centre is the mean energy of the middle 80% of its filled states, over all its element's atoms, and its marks are the means around their 10% and 90% points. Its count includes its share of the bonds, so a formally empty shell has one too.", "What a shell has below the lowest energy that is counted, as in the 2s bands of N, O and F, is left out, so its count can be short.", "Energies are from the valence-band top, and states are counted down to −12 eV, or −17 for As 4s. A shell may have gaps between its marks, so its centre is a mean and needn't be a level. Weight in a distant band can pull a mark far out, and the centre too.", "The shares of the highest filled and the lowest empty state are means over any states that are degenerate with them. Those within 0.3 eV can differ, since a flatter band nearby can outweigh that state.", "The rest of the states lies in shells that aren't named, such as most elements' outer s, or in no orbital, as between the atoms.", "The remaining notes are on the crystal's structure and ground state.", "The gap in r²SCAN+rVV10 is typically 20 to 30% too narrow, by our tests."], "caution": "The crystal's structure or ground state is in some doubt; see the notes after the results.", "values": {"filled_shells": {"As 4s": {"electrons_per_atom": 1.5, "centre_eV": -7.24, "lower_mark_eV": -11.9, "upper_mark_eV": -0.7}, "As 4p": {"electrons_per_atom": 1.7, "centre_eV": -3.99, "lower_mark_eV": -6.9, "upper_mark_eV": -0.8}, "O 2p": {"electrons_per_atom": 4.9, "centre_eV": -3.48, "lower_mark_eV": -8.3, "upper_mark_eV": -1.0}, "Cl 3p": {"electrons_per_atom": 5.4, "centre_eV": -2.15, "lower_mark_eV": -4.6, "upper_mark_eV": -1.0}}, "shares_within_0.3_eV_of_the_valence_band_top_percent": {"O 2p": 46, "As 4p": 21, "As 4s": 19, "Cl 3p": 12, "the rest": 2}, "shares_within_0.3_eV_of_the_conduction_band_bottom_percent": {"As 4p": 67, "Cl 3p": 11, "O 2p": 6, "As 4s": 2, "the rest": 14}, "shares_of_the_highest_filled_state_percent": {"O 2p": 53, "As 4s": 22, "As 4p": 22, "Cl 3p": 2, "the rest": 2}, "shares_of_the_lowest_empty_state_percent": {"As 4p": 68, "Cl 3p": 10, "O 2p": 6, "As 4s": 2, "the rest": 14}}, "structure": {"cell": {"a": 6.266, "b": 5.167, "c": 12.746, "beta": 103.37}, "sites": [["As", "4e", 0.1413, 0.2256, 0.0924], ["As", "4e", 0.2546, 0.5889, 0.82], ["O", "2a", 0, 0, 0], ["O", "4e", 0.0773, 0.5457, 0.9099], ["O", "4e", 0.0778, 0.0688, 0.2103], ["Cl", "4e", 0.4634, 0.2631, 0.3857]], "relaxed_in": "r²SCAN+rVV10", "starting_structure": "a guess, made by putting other elements into another crystal's structure, and relaxing or resizing it with learned potentials"}, "ground_state": {"method": "r²SCAN+rVV10", "program": "our DFT code", "energy_above_hull_meV_per_atom": 23, "magnetic_order": "none"}, "notes_on_the_results": {"notes": ["The remaining notes are on the crystal's structure and ground state.", "The crystal's relaxation moved far from the starting structure."]}, "run_times": {"this_property": ["Our DFT code, r²SCAN+rVV10 single point with density of states (22 atoms, 60 k-points, 495-point k-mesh for the density of states): 62 s on 16 vCPUs (Intel Xeon)."]}}